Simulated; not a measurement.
{"formula": "PdVSe5", "space_group": "Cmcm", "property": "plasma frequency and Fermi velocity", "method": {"name": "r²SCAN+rVV10", "program": "The DFT code and BoltzTraP2 26.3.1", "known_error": "In our tests on 28 metals, its plasma frequencies missed the measured ones by 13% in the median and were mostly too high, most of all in the magnets Fe and FeSn, at 1.7 and 2.6 times the measured."}, "notes": ["BoltzTraP2 interpolated the bands from 6314 irreducible k-points. The sums over the Fermi surface are at 300 K, without spin–orbit coupling. The plasma frequency is Drude's, unscreened. All electrons are taken to have one mean free path λ, which isn't calculated. Correlations that make electrons heavier are left out."], "values": {"plasma_frequency_eV": 3.72, "rms_fermi_velocity_1e5_m_per_s": 7.14, "resistivity_times_mean_free_path_1e-16_ohm_m2": 26.7, "lowest_plasma_frequency_eV": 0.61, "highest_plasma_frequency_eV": 4.8, "resistivity_times_mean_free_path_along_best_axis_1e-16_ohm_m2": 17.3, "resistivity_times_mean_free_path_along_worst_axis_1e-16_ohm_m2": 583}, "structure": {"cell": {"a": 3.366, "b": 12.386, "c": 14.233}, "sites": [["Pd", "4a", 0, 0, 0], ["V", "4c", 0, 0.4896, 0.25], ["Se", "4c", 0, 0.8388, 0.25], ["Se", "8f", 0, 0.0979, 0.1545], ["Se", "8f", 0, 0.3874, 0.0873]], "relaxed_in": "r²SCAN+rVV10", "starting_structure": "a guess, made by putting other elements into a known structure and scaling its cell"}, "ground_state": {"method": "r²SCAN+rVV10", "program": "dft", "energy_above_hull_meV_per_atom": 69, "magnetic_order": "none"}, "notes_on_the_results": {"notes": ["The plasma frequency is 4.80 eV along a, 4.26 along c and 0.61 along b, with a root mean square of 3.72. On their own k-mesh, these sums have 0.22 states per eV and atom at the Fermi level.", "The resistivity times λ is 17.3 × 10⁻¹⁶ Ω m² along a, 18.9 along c and 583 along b, with a harmonic mean of 26.7."]}, "run_times": {"this_property": ["r²SCAN+rVV10 single point with band energies, 17 runs (14 atoms, 225 k-points): from 14 s (bands at 68 k-points) to 62 s (bands at 1,160 k-points) on 16 vCPUs (AMD EPYC), summing to 10 min.", "BoltzTraP2, band interpolation and Boltzmann transport, 5 runs (14 atoms, 6 bands): from 4 s (68 irreducible k-points) to 38 s (2,320 irreducible k-points) on 4 vCPUs (AMD EPYC), summing to 59 s.", "BoltzTraP2, band interpolation and Boltzmann transport (14 atoms, 6 bands, 6,314 irreducible k-points): 1.8 min on 32 vCPUs (Intel Xeon).", "Together these used 3.8 vCPU-hours."]}}